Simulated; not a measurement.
{"reaction": "YCl3 + (CH3)3CNH2 → Y((CH3)3CNH)Cl2 + HCl", "what": "Protolysis in the gas: the (CH3)3CNH of (CH3)3CNH2 takes the place of Cl on Y, and that leaves with its H.", "about": "One reaction of two uncharged molecules in the gas. The first is a precursor for atomic layer or chemical vapour deposition, a fragment of one or the product of its earlier exchanges, and the other a co-reactant, etchant, by-product or radical that it may meet. Such reactions run where doses overlap, and are only analogues of those on a surface. The reaction was listed by rule, so the same pair may react faster in another way, and its molecules may never have been made. Each is taken as a monomer, though some, such as BH3 and many of Al's, dimerise. Formulas show which atoms are joined, and no multiple bonds.", "method": {"program": "PySCF 2.15.1, in Gaussian basis sets with density fitting. Elements beyond Kr have scalar-relativistic core potentials, and lighter ones no relativity.", "search": "The learned potential OrbMol-v2 searched each molecule's shapes, conformers and spins. It sought the path from random guesses with the bonds half made, and by drawing the free molecules together, and followed each saddle down on both sides. Isomers of one complex are taken to interconvert freely.", "structures": "The lowest few forms of each molecule and the lowest path's saddles were relaxed in ωB97X-D3(BJ), in def2-TZVP with def2-SVP on C and H. So were that path's intermediates, and the reactants' complex and the deepest one where the potential binds them by over 34 kJ/mol, in one whole spin. That functional also gave the harmonic vibrations (by finite differences), the dipoles, the Mayer bond orders and the Hirshfeld charges, whose free atoms are spherical, spin-restricted Hartree–Fock ones.", "energies": "Single points on those structures in def2-TZVPD, with no counterpoise correction. ωB97M-V is the main method, and each molecule has the spin that is lowest in it. Open shells are unrestricted, and so is a singlet saddle, pair's complex or molecule with a partly filled d shell, where ωB97X-D3(BJ) finds that lower. Those states were tested for stability only in that functional, from which the others start. The d⁰ molecules of Cr, Ru and Os were tested too, unless a doubt says otherwise, but are taken as open shells only where all four functionals prefer that by 8 kJ/mol or more, since exact exchange favours it. Other singlet molecules are restricted and untested. r²SCAN has no exact exchange, and usually puts barriers too low. Spin–orbit coupling is left out, but for the levels of free O, OH and halogen atoms, which are from separate first-order PBE0 runs in our DFT code.", "CCSD(T)": "On restricted Hartree–Fock orbitals with a frozen core, in def2-TZVPP, plus MP2's change on going to def2-QZVPP. It isn't extrapolated to a complete basis. Transition metals' outer s and p shells, and the d shells of Ga to Br and In to I, are correlated in these valence bases with no counterpoise correction, which overbinds their saddles and complexes (by up to 26 kJ/mol, or 39%, in a few tests in MP2).", "thermal_terms": "Ideal gases at 1 bar, of rigid rotors with unscaled harmonic vibrations, each in one conformer. The entropy of modes under about 100 cm⁻¹ is damped by Grimme's formula. All the methods share these terms.", "rates": "Transition-state theory from the free reactants over each saddle, with Eckart's tunnelling. That is in series with their meeting, as hard spheres 5 Å across, and with the products' parting, by detailed balance with such a meeting (or for a single product, with its falling apart at kT/h). They're forward rates, in the limit of high pressure, with any complex in a steady state. An error of 10 kJ/mol changes one eightfold at 300 °C. The shared entropies' error can be tenfold too, and isn't in the spread."}, "known_errors": ["Against measurements on small molecules, ωB97M-V missed three of our five marks. Its reaction enthalpies are off by 7 kJ/mol on average (8%) in 27 cases with no transition metal, which passed, and by 20 (24%) in 14 with one, which missed. Its 16 rates of abstraction are off threefold on average, which passed. Its 12 other rates are off twentyfold, and their changes between like cases by 106%, which missed. The worst are its only two of transition metals: Ti(NMe2)4 with NH3 is ten million times too slow, for no known reason, and Fe(CO)4 with H2, which changes spin, 20,000 times too fast. Its 20 activation energies are off by 7 kJ/mol (42%), which missed. In that order CCSD(T), which lacks that Ti case, is off by 6%, 16%, elevenfold, eightfold and 21%. Four more cases have no calculated rate. Nearly all the rates are of silanes and germanes, and none is of Mo, W, Ru, Rh or Ir, nor of an exchange between centres, a silylation, an addition to an oxo or a transfer of O.", "In 47 random cases with a rate, most of them small, a separate search from other random starts gave one over ten times higher in 1 (2%), by 300,000 times, and over ten times lower in 2.", "DFT refines only the potential's lowest saddle for a stage, unless that fails. "], "molecules": {"YCl3": {"spin": "singlet", "reacting_bonds": ["Y–Cl 2.43 Å, order 1.02"], "charges_e": ["Y +0.87"], "dipole_D": 0.06, "symmetry_number": 6}, "(CH3)3CNH2": {"spin": "singlet", "reacting_bonds": ["H–N 1.02 Å, order 0.99"], "dipole_D": 1.29, "symmetry_number": 1}, "Y((CH3)3CNH)Cl2": {"spin": "singlet", "reacting_bonds": ["Y–N 2.11 Å, order 0.91"], "charges_e": ["Y +0.75"], "dipole_D": 4.68, "symmetry_number": 1}, "HCl": {"spin": "singlet", "reacting_bonds": ["H–Cl 1.28 Å, order 0.99"], "dipole_D": 1.26, "symmetry_number": 1}}, "reaction_enthalpy_at_298_K_kJ_mol": {"ωB97M-V": 109.3, "PW6B95-D3(BJ)": 109.9, "PBE0-D3(BJ)": 110.0, "r²SCAN-D4": 111.2, "CCSD(T)": 100.8, "range": "10.4 kJ/mol, 10% of their mean size", "signs": "agree"}, "of_which_zero_point_kJ_mol": -14.3, "reaction_entropy_at_298_K_J_mol_K": -13.1, "ωB97M-V_reaction_free_energy_at_1_bar_kJ_mol": {"100 °C": 114.7, "200 °C": 116.4, "300 °C": 118.1, "400 °C": 119.7}, "paths": [{"whole_spin": "singlet", "tries": 72, "path": "The lowest found. A lower one may exist.", "stages": [{"no_barrier": "On the potential the free products can fall together into the reactants' complex with no barrier. ωB97X-D3(BJ) single points at 20 places on that approach, from +2 to -308 kJ/mol over those molecules in their lowest spins, show none over 4 kJ/mol, though one between two of them wouldn't show, and that functional and basis tend to bind more than ωB97M-V does."}], "lowest_complexes_found": [{"what": "the reactants' complex", "enthalpy_over_the_free_reactants_at_298_K_kJ_mol": {"ωB97M-V": -164.0, "PW6B95-D3(BJ)": -161.6, "PBE0-D3(BJ)": -165.2, "r²SCAN-D4": -161.7, "range": "3.6 kJ/mol, 2% of their mean size", "signs": "agree"}, "entropy_at_298_K_J_mol_K": -159.9, "parting": ["Y–Cl 2.46 Å, order 0.97", "H–N 1.02 Å, order 0.94"], "forming": ["Y–N 2.41 Å, order 0.39", "H–Cl 3.18 Å, order 0.00"], "charge_on_the_first_reactants_atoms_e": -0.35}]}], "rates": {"no_saddle": "The methods enter only by the reaction's free energy, so their agreement says nothing of the rate's error.", "°C": [100, 200, 300, 400], "log10_rate_constant_cm3_per_molecule_and_s": {"ωB97M-V": [-25.5, -22.2, -20.1, -18.6], "PW6B95-D3(BJ)": [-25.5, -22.3, -20.1, -18.6], "PBE0-D3(BJ)": [-25.5, -22.3, -20.1, -18.6], "r²SCAN-D4": [-25.7, -22.4, -20.2, -18.7], "CCSD(T)": [-24.3, -21.3, -19.3, -17.9], "range": [1.4, 1.1, 0.9, 0.8]}, "ωB97M-V_log10_chance_per_collision": [-15.9, -12.7, -10.6, -9.2], "ωB97M-V_limited_at_300_°C_by": "the products' parting, so this is only a ceiling, and the need to line up can make the real rate far lower"}, "doubts": ["Some of these results are doubtful; see the notes after them."], "notes_on_the_results": {"doubts": ["At 100 °C and 1 bar a complex's free energy in ωB97M-V is 103 kJ/mol under both the free reactants' and the products'. So once collisions have cooled it the pair can be held there, and the products may come far more slowly than this rate, which counts only free reactants."]}, "run_times": ["search over shapes, conformers and spins, with the learned potential OrbMol-v2, 4 runs (2 to 18 atoms): 10 to 49 s each on 4 vCPUs (AMD EPYC, Intel Xeon).", "ωB97X-D3(BJ) relaxations and vibrations, and single points in four functionals, in PySCF, 2 runs (4 to 18 atoms): 78 to 1,590 s each on 8 vCPUs (AMD EPYC).", "ωB97X-D3(BJ) relaxations and vibrations, and single points in four functionals, in PySCF, 2 runs (2 to 16 atoms): 8 to 340 s each on 4 vCPUs (AMD EPYC).", "search for a reaction's path, with the learned potential OrbMol-v2 (20 atoms): 685 s on 16 vCPUs (AMD EPYC).", "ωB97X-D3(BJ) single points along a path, in PySCF (20 atoms): 428 s on 16 vCPUs (AMD EPYC).", "ωB97X-D3(BJ) relaxation of a complex, its vibrations, and single points in four functionals, in PySCF (20 atoms): 1,212 s on 16 vCPUs (Intel Xeon).", "CCSD(T) in a triple-zeta basis, and MP2 in that and a quadruple-zeta one, in PySCF (4 atoms): 117 s on 8 vCPUs (AMD EPYC).", "CCSD(T) in a triple-zeta basis, and MP2 in that and a quadruple-zeta one, in PySCF (16 atoms): 439 s on 16 vCPUs (AMD EPYC).", "CCSD(T) in a triple-zeta basis, and MP2 in that and a quadruple-zeta one, in PySCF (18 atoms): 6,229 s on 32 vCPUs (AMD EPYC).", "CCSD(T) in a triple-zeta basis, and MP2 in that and a quadruple-zeta one, in PySCF (2 atoms): 4 s on 4 vCPUs (AMD EPYC)."]}